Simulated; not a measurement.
{"property": "how strain changes a point defect's energies", "host": "crystalline InGaZnO4 with Ga and Zn ordered", "formula": "InGaZnO4", "defect": "Li on a site of Zn", "symbol": "Li_Zn", "method": "Plane-wave PAW DFT, in a supercell of 168 sites with one k-point away from Γ, Gaussian smearing of 0.01 eV and no symmetry, at 0 K and without vibrations, dispersion or spin–orbit coupling. Each charge starts from its own lowest site, structure and spin, which a search of many sites, rebonded shapes and random moves had found in r²SCAN and HSE06, without strain and with an older build. HSE06 relaxed the atoms to 0.005 eV/Å without strain, and to 0.01 at each strain of the series. DD-r²SCAN, r²SCAN and HSEsol each moved the atoms again, without strain. Each method has its own lattice and elastic constants, and its cutoff's middle is 510 eV in HSE06, 570 eV in DD-r²SCAN, 570 eV in r²SCAN and 570 eV in HSEsol. DD-r²SCAN is a dielectric-dependent global hybrid on r²SCAN, whose 24.7% of exact exchange is the inverse of r²SCAN's optical permittivity. Each relaxed cell was searched for lower electronic states, with an open shell's net spin held. A strained one starts from the unstrained structure and magnetic order, so another form may come lower under strain. Dipoles come from the stress less the perfect supercell's, averaged over the defect's own symmetry. Charged formation energies have Kumagai and Oba's correction, with r²SCAN's static permittivity and its slope in the strain. Their dipoles take the band edge's own slope, in place of the program's estimated offset.", "known_error": "Against measurements, and as a share of their mean size, HSE06 missed the volumes of 12 dopants in Si, Ge, GaAs and diamond by 20% on average, the pressure shifts of 16 levels in Si, Ge, GaAs and InP by 19%, and the traceless dipoles of 6 defects in Si and diamond by 26%, with every clear sign right. Most of those levels' shifts are largely the band's own. No other host was checked, and so no oxide or nitride.", "definitions": "Strain and stress are positive in tension. The conventional cell's a lies along x and its b in the plane of x and y, and tensors are listed as xx, yy, zz, yz, xz and xy. The elastic dipole is minus the formation energy's slope in the strain, with the atoms' chemical potentials fixed. The relaxation volume is that energy's slope in the pressure, where 1 Å³ is 6.24 meV/GPa. It's the crystal's change of volume at a fixed number of sites. An atom's listed neighbours are only its nearest, and may leave out bonds that are over about a tenth longer. A charged defect's values depend on where its electrons go, and have the Fermi level tied to the valence band's top unless they name the conduction band. Where a strain splits either edge, dipoles and slopes take its mean, while the series takes the highest valence state and the lowest conduction one. Under biaxial strain the crystal is a film on the named plane with a free face, and under uniaxial stress a bar along the named direction with free sides, both by linear elasticity. The values hold only for the printed form and its copies under the host's symmetry. Any form on an unlike site or along an unlike bond wasn't strained, though it can lie close in energy and have slopes of the other sign.", "notes": ["All the methods share a supercell and k-point that needn't have the host's symmetry. Where an unpaired electron has nearly equal orbitals to choose from, that can pick one or turn the dipole.", "r²SCAN has no value for the charge +1, since a carrier spread over the supercell.", "r²SCAN has no value for the charge 0, since its spin was shared out differently."], "host_crystal": {"space_group": "P2/m", "a_b_c_Å": {"HSE06": [5.751, 3.292, 8.862], "DD-r²SCAN": [5.718, 3.272, 8.774], "r²SCAN": [5.758, 3.296, 8.828], "HSEsol": [5.709, 3.269, 8.758]}, "β_in_HSE06_degrees": 103.1, "volume_per_atom_Å3": {"HSE06": 11.67, "DD-r²SCAN": 11.42, "r²SCAN": 11.65, "HSEsol": 11.37}, "bulk_modulus_GPa": {"HSE06": 171, "DD-r²SCAN": 189, "r²SCAN": 176, "HSEsol": 187}, "elastic_constants_in_HSE06_GPa": {"C11": 278, "C12": 146, "C13": 133, "C15": 8, "C22": 283, "C23": 132, "C25": -10, "C33": 206, "C35": 2, "C44": 73, "C46": -11, "C55": 71, "C66": 66}, "band_gap_eV": {"HSE06": 3.03, "DD-r²SCAN": 4.2, "r²SCAN": 1.79, "HSEsol": 3.04}, "gap_under_pressure_meV_per_GPa": {"HSE06": 23.1, "DD-r²SCAN": 23.0, "r²SCAN": 19.7, "HSEsol": 22.7}, "dipole_to_add_per_unit_charge_for_the_conduction_band_in_HSE06_eV": [6.1, 8.3, 1.0, 0.0, 0.0, 0.0]}, "states": [{"charge": 1, "net_spin_μB": 2, "structure_in_HSE06": {"point_group_within_0.04_Å": "1", "in_words": "One Li has 4 O at 1.90 to 2.09 Å, and lies on a site of Zn, which in the perfect crystal has 5 neighbours at a mean 2.06 Å. The largest moments, in μB, are 0.79 on O and 0.76 on O.", "nearest_atoms_Å": ["Li 0.00 0.00 0.00", "O -0.97 -1.56 0.45", "O 0.13 0.10 -1.94", "O -0.99 1.71 0.12", "O 2.08 0.08 0.19"]}, "Bader_charges_and_volumes_in_HSE06": "Li +0.90 e and 3.0 Å³; the perfect host's Ga +1.99 e and 8.0 Å³; the perfect host's In +1.98 e and 11.6 Å³; the perfect host's O -1.33 e and 13.1 Å³; the perfect host's Zn +1.35 e and 9.8 Å³", "elastic_dipole_eV": {"HSE06": [2.0, -0.2, 4.9, 0.2, 0.1, 0.0], "DD-r²SCAN": [2.1, 0.0, 6.0, 0.2, 0.0, 0.0], "HSEsol": [1.6, -0.7, 4.7, 0.1, 0.0, 0.0]}, "relaxation_volume_Å3": {"HSE06": 2.8, "DD-r²SCAN": 3.0, "HSEsol": 2.1}, "relaxation_volume_with_the_Fermi_level_at_the_conduction_band_Å3": {"HSE06": 6.5, "DD-r²SCAN": 6.6, "HSEsol": 5.8}, "slopes_of_the_formation_energy": {"meV_per_%_of_biaxial_strain": {"(0 0 1)": {"HSE06": 45, "DD-r²SCAN": 52, "HSEsol": 48}}, "meV_per_%_of_strain_under_uniaxial_stress": {"[1 0 0]": {"HSE06": 1, "DD-r²SCAN": 3, "HSEsol": 1}}}}, {"charge": 0, "net_spin_μB": 1, "structure_in_HSE06": {"point_group_within_0.04_Å": "1", "in_words": "One Li has 4 O at 1.95 to 2.02 Å, and lies on a site of Zn, which in the perfect crystal has 5 neighbours at a mean 2.06 Å. The largest moments, in μB, are 0.79 on O.", "nearest_atoms_Å": ["Li 0.00 0.00 0.00", "O -0.02 0.10 -1.95", "O -1.08 -1.55 0.47", "O 1.95 0.09 0.34", "O -1.09 1.70 0.15"]}, "Bader_charges_and_volumes_in_HSE06": "Li +0.90 e and 3.0 Å³", "elastic_dipole_eV": {"HSE06": [0.0, -2.1, 0.1, 0.0, 0.8, -0.1], "DD-r²SCAN": [-0.2, -2.2, 0.3, 0.0, 0.8, -0.1], "HSEsol": [-0.3, -2.3, 0.0, 0.0, 0.9, -0.1]}, "relaxation_volume_Å3": {"HSE06": -0.4, "DD-r²SCAN": -0.4, "HSEsol": -0.6}, "slopes_of_the_formation_energy": {"meV_per_%_of_biaxial_strain": {"(0 0 1)": {"HSE06": 21, "DD-r²SCAN": 27, "HSEsol": 26}}, "meV_per_%_of_strain_under_uniaxial_stress": {"[1 0 0]": {"HSE06": -5, "DD-r²SCAN": -3, "HSEsol": -3}}}}, {"charge": -1, "net_spin_μB": 0, "structure_in_HSE06": {"point_group_within_0.1_Å": "m", "in_words": "One Li has 4 O at 1.96 to 2.03 Å, and lies on a site of Zn, which in the perfect crystal has 5 neighbours at a mean 2.06 Å.", "nearest_atoms_Å": ["Li 0.00 0.00 0.00", "O 0.05 0.00 -1.96", "O -1.02 -1.65 0.45", "O -1.02 1.64 0.46", "O 2.01 0.00 0.33"]}, "Bader_charges_and_volumes_in_HSE06": "Li +0.90 e and 3.0 Å³", "elastic_dipole_eV": {"HSE06": [-1.8, -0.6, -6.2, 0.0, -0.2, 0.0], "DD-r²SCAN": [-2.1, -0.8, -6.7, 0.0, -0.1, 0.0], "r²SCAN": [-2.4, -1.3, -6.9, 0.0, 0.1, 0.0], "HSEsol": [-2.0, -0.8, -6.6, 0.0, -0.1, 0.0]}, "relaxation_volume_Å3": {"HSE06": -3.6, "DD-r²SCAN": -3.4, "r²SCAN": -3.8, "HSEsol": -3.3}, "relaxation_volume_with_the_Fermi_level_at_the_conduction_band_Å3": {"HSE06": -7.3, "DD-r²SCAN": -7.1, "r²SCAN": -7.0, "HSEsol": -7.0}, "slopes_of_the_formation_energy": {"meV_per_%_of_biaxial_strain": {"(0 0 1)": {"HSE06": -55, "DD-r²SCAN": -54, "r²SCAN": -48, "HSEsol": -53}}, "meV_per_%_of_strain_under_uniaxial_stress": {"[1 0 0]": {"HSE06": -12, "DD-r²SCAN": -10, "r²SCAN": -9, "HSEsol": -10}}}}], "levels": [{"transition": "(+1/0)", "above_the_valence_band_eV": {"HSE06": 0.23, "DD-r²SCAN": 0.78, "HSEsol": 0.12}, "growth_of_its_distance_from_the_valence_band_meV_per_GPa": {"HSE06": -20, "DD-r²SCAN": -21, "HSEsol": -17}, "growth_of_its_distance_from_the_conduction_band_meV_per_GPa": {"HSE06": 43, "DD-r²SCAN": 44, "HSEsol": 40}}, {"transition": "(0/-1)", "above_the_valence_band_eV": {"HSE06": 0.65, "DD-r²SCAN": 1.24, "HSEsol": 0.5}, "growth_of_its_distance_from_the_valence_band_meV_per_GPa": {"HSE06": -20, "DD-r²SCAN": -19, "HSEsol": -17}, "growth_of_its_distance_from_the_conduction_band_meV_per_GPa": {"HSE06": 43, "DD-r²SCAN": 42, "HSEsol": 40}}], "agreement_of_the_methods": "Each of the defect's volumes and slopes has 3 to 4 methods. Of the 12 that aren't close to zero, they agree on every sign, and their range is a median 13% of the largest size. They agree on the order of the charges' volumes.", "series_in_HSE06": {"hydrostatic_pressure": {"volume_change_%": [-1.5, 0.0, 1.5], "pressure_GPa": [2.68, 0.0, -2.45], "band_gap_eV": [3.092, 3.032, 2.974], "charge_+1": {"change_in_formation_energy_meV": [38, 0, -48], "the_same_at_the_conduction_band_meV": [98, 0, -106], "mean_distance_from_Li_to_its_4_nearest_O_Å": [1.957, 1.977, 1.999]}, "charge_0": {"change_in_formation_energy_meV": [-12, 0, 2], "mean_distance_from_Li_to_its_4_nearest_O_Å": [1.955, 1.975, 1.996]}, "charge_-1": {"change_in_formation_energy_meV": [-64, 0, 52], "mean_distance_from_Li_to_its_4_nearest_O_Å": [1.971, 1.993, 2.015]}, "(+1/0)_above_the_valence_band_eV": [0.178, 0.228, 0.278], "(0/-1)_above_the_valence_band_eV": [0.599, 0.652, 0.701]}, "biaxial_strain_on_(0 0 1)": {"strain_%": [-2.0, -1.0, 0.0, 1.0, 2.0], "stress_GPa": [-5.47, -2.64, 0.0, 2.47, 4.77], "volume_change_per_unit_strain": 0.71, "band_gap_eV": [3.303, 3.166, 3.032, 2.904, 2.783], "rise_of_the_valence_top_beyond_its_mean_slope_meV": [0, 0, 0, -1, -5], "charge_+1": {"change_in_formation_energy_meV": [-72, -39, 0, 43, 88], "the_same_at_the_conduction_band_meV": [198, 94, 0, -85, -162], "mean_distance_from_Li_to_its_4_nearest_O_Å": [1.936, 1.957, 1.977, 1.997, 2.018]}, "charge_0": {"change_in_formation_energy_meV": [-43, -22, 0, 21, 42], "mean_distance_from_Li_to_its_4_nearest_O_Å": [1.937, 1.956, 1.975, 1.994, 2.014]}, "charge_-1": {"change_in_formation_energy_meV": [96, 53, 0, -59, -120], "mean_distance_from_Li_to_its_4_nearest_O_Å": [1.957, 1.975, 1.993, 2.011, 2.029]}, "(+1/0)_above_the_valence_band_eV": [0.257, 0.246, 0.228, 0.206, 0.182], "(0/-1)_above_the_valence_band_eV": [0.791, 0.726, 0.652, 0.572, 0.49]}, "uniaxial_stress_along_[1 0 0]": {"strain_%": [-1.0, 0.0, 1.0], "stress_GPa": [-1.73, 0.0, 1.7], "volume_change_per_unit_strain": 0.24, "band_gap_eV": [3.063, 3.032, 3.002], "charge_+1": {"change_in_formation_energy_meV": [-2, 0, 0], "the_same_at_the_conduction_band_meV": [29, 0, -31], "mean_distance_from_Li_to_its_4_nearest_O_Å": [1.968, 1.977, 1.986]}, "charge_0": {"change_in_formation_energy_meV": [4, 0, -6], "mean_distance_from_Li_to_its_4_nearest_O_Å": [1.967, 1.975, 1.984]}, "charge_-1": {"change_in_formation_energy_meV": [11, 0, -13], "mean_distance_from_Li_to_its_4_nearest_O_Å": [1.985, 1.993, 2.001]}, "(+1/0)_above_the_valence_band_eV": [0.233, 0.228, 0.223], "(0/-1)_above_the_valence_band_eV": [0.659, 0.652, 0.645]}}, "run_times": ["HSE06 relaxation and search for lower states of the perfect supercell, in the DFT code (168 atoms): 39 s on one H100.", "HSE06 relaxation and search for lower states, in the DFT code, 3 runs (168 atoms): 37 to 51 s each on one H200.", "HSE06 relaxations and searches for lower states under strain of the perfect supercell, in the DFT code, 3 runs (168 atoms): 62 to 110 s each on one H200.", "HSE06 relaxations and searches for lower states under strain, in the DFT code, 3 runs (168 atoms): 213 to 251 s each on one H200.", "DD-r²SCAN relaxation and search for lower states of the perfect supercell, in the DFT code (168 atoms): 48 s on one H200.", "DD-r²SCAN relaxation and search for lower states, in the DFT code, 3 runs (168 atoms): 48 to 59 s each on one H200.", "r²SCAN relaxation and search for lower states of the perfect supercell, in the DFT code (168 atoms): 88 s on 16 vCPUs (AMD EPYC).", "r²SCAN relaxation and search for lower states, in the DFT code, 3 runs (168 atoms): 96 to 505 s each on 16 vCPUs (AMD EPYC).", "HSEsol relaxation and search for lower states of the perfect supercell, in the DFT code (168 atoms): 53 s on one H200.", "HSEsol relaxation and search for lower states, in the DFT code, 3 runs (168 atoms): 54 to 70 s each on one H200."]}